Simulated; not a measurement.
{"property": "segregation of a dopant, solute or vacancy to a planar fault", "host": "AlSb", "host_structure": "zinc-blende", "fault": "intrinsic stacking fault on (1 1 1)", "guest": "B on a site of Al, neutral", "series": ["Guests on sites of Al at the intrinsic stacking fault on (1 1 1) in zinc-blende AlSb"], "definition": "A segregation energy is that of the cell with the guest at a site, less that with it at the reference, 13.8 Å from the fault's middle. A negative one means that the fault binds the guest. The record is for this charge alone, which needn't be the stable one.", "method": "r²SCAN in VASP 6.6.1, with plane waves and PAW, in a fixed periodic cell of 192 sites, in which the faults lie 29 Å apart and the guest 15.1 Å from its images. The learned potential PET-MAD, which knows no charge, relaxed 20 starts, with the guest or its neighbours pushed off each site. r²SCAN relaxed every atom, from each ideal site, shaken and without symmetry. It took the PAW files Sb_GW, Al and B, and our own optimiser moved the atoms. Any Bader charges are critic2's, on VASP's grid, and any moments are within the PAW spheres. The plane waves had a cutoff of 400 eV, with Gaussian smearing of 0.01 eV, and energies are taken to zero width. The k-mesh was 2×2×1, shifted off Γ. Each final structure was run with and without spin, unless it had closed shells and a gap of over 0.4 eV, and the lower state kept. HSE06 and PBEsol repeated the main sites as single points on r²SCAN's structures, at 400 and 400 eV. The structures were scaled by 0.998 for PBEsol, which brings the pure host to that functional's own volume. HSE06 began from r²SCAN's spin, at the one k-point (¼, ¼, ¼) and with a coarser grid for the orbitals, and its energies add r²SCAN's change from those to its own mesh and grid. There is no spin–orbit coupling, and no vibration or temperature. Neighbours are listed out to 3.26 Å, or to 1.22 times the nearest one's distance if that is more. The clean fault's and the perfect crystal's values are from smaller cells, with their own meshes and cutoffs.", "known_errors": "No segregation energy has been checked against a measurement. Wider or longer cells moved ten guests' energies by 0.003 eV (3%) on average, and at most by 0.019. A search with about three times the starts, and harder shakes, changed one of 32 cases drawn at random by over 0.01 eV: an interstitial H, by 0.08. None of those guests had a lone pair. Any checks and tests that are quoted were made in another program, our DFT code, on like cells. On 33 cases in semiconductors, the two programs' segregation energies differed on average by 0.005 eV (2%) in r²SCAN and 0.004 (2%) in HSE06, and at most by 0.04 of 1.5 eV.", "segregation_energy_on_the_site_nearest_the_fault's_middle_eV": {"r2SCAN": 0.037, "HSE06": 0.027, "PBEsol": 0.026}, "agreement": "The methods agree on the sign. They span 0.011, or 37% of their mean size.", "lowest_site_near_the_fault": {"height_ang": 4.03, "segregation_energy_eV": {"r2SCAN": -0.004, "HSE06": -0.007, "PBEsol": -0.008}}, "sites": [{"height_ang": 0.45, "segregation_energy_eV": {"r2SCAN": 0.037, "HSE06": 0.027, "PBEsol": 0.026}, "r2SCAN": {"without_the_guest": {"stacking": "hexagonal", "neighbours_ang": "3 Sb at 2.679, 1 Sb at 2.688"}, "neighbours_ang": "3 Sb at 2.375, 1 Sb at 2.392", "move_off_the_site_ang": 0.01, "bader_charge_e": -0.3, "gap_on_a_mesh_that_misses_the_band_edges_eV": 1.55}}, {"height_ang": -3.14, "segregation_energy_eV": {"r2SCAN": 0.049, "HSE06": 0.041, "PBEsol": 0.041}, "r2SCAN": {"without_the_guest": {"stacking": "hexagonal", "neighbours_ang": "3 Sb at 2.678, 1 Sb at 2.688"}, "neighbours_ang": "3 Sb at 2.377, 1 Sb at 2.395", "move_off_the_site_ang": 0.01, "bader_charge_e": -0.3, "gap_on_a_mesh_that_misses_the_band_edges_eV": 1.61}}, {"height_ang": 4.03, "segregation_energy_eV": {"r2SCAN": -0.004, "HSE06": -0.007, "PBEsol": -0.008}, "r2SCAN": {"without_the_guest": {"stacking": "cubic", "neighbours_ang": "4 Sb at 2.676"}, "neighbours_ang": "1 Sb at 2.371, 3 Sb at 2.377", "move_off_the_site_ang": 0.0, "bader_charge_e": -0.3, "gap_on_a_mesh_that_misses_the_band_edges_eV": 1.6}}, {"height_ang": 11.17, "segregation_energy_eV": {"r2SCAN": 0.0}, "r2SCAN": {"without_the_guest": {"stacking": "cubic", "neighbours_ang": "4 Sb at 2.676"}, "neighbours_ang": "1 Sb at 2.372, 3 Sb at 2.379", "move_off_the_site_ang": 0.0, "bader_charge_e": -0.3, "gap_on_a_mesh_that_misses_the_band_edges_eV": 1.61}}, {"height_ang": -13.85, "role": "the reference", "stands_at_eV": 0.0, "r2SCAN": {"without_the_guest": {"stacking": "cubic", "neighbours_ang": "4 Sb at 2.676"}, "neighbours_ang": "1 Sb at 2.372, 3 Sb at 2.379", "move_off_the_site_ang": 0.0, "bader_charge_e": -0.3, "gap_on_a_mesh_that_misses_the_band_edges_eV": 1.63}}], "change_in_the_fault's_energy_for_each_percent_of_those_sites_mJ_per_m2": {"about": "It's an estimate for dilute guests spread at random, with no segregation. One part sums the energies on the 3 atomic planes of Al nearest the fault, and is uncertain by about 0.1, from the reference alone. The other is from the fault's own stress, as each per cent changes the lattice by −0.146%, taken as alike along all axes.", "r2SCAN": 0.0, "its_parts": {"from_the_sites": 0.8, "from_the_lattice": -0.8}}, "relaxation_volume_at_the_reference_from_the_cell's_pressure_r2SCAN_ang3": -25.9, "clean_fault_r2SCAN": {"energy_mJ_per_m2": 29.4, "expansion_along_the_normal_ang": 0.032, "volume_for_each_site_ang3": 29.55}, "perfect_crystal_r2SCAN": {"space_group": "F-43m (216)", "unstrained_cell_to_which_the_indices_refer": {"a_ang": 6.181, "b_ang": 6.181, "c_ang": 6.181, "alpha": 90.0, "beta": 90.0, "gamma": 90.0}, "bulk_modulus_at_fixed_shape_and_sites_GPa": 56, "unstrained_gap_on_its_own_denser_mesh_eV": 1.49}, "structures_r2SCAN": {"about": "The atoms are those nearest the guest, in Å from it, with z along the fault's normal.", "cell_ang": [[13.112, -7.57, 0.0], [0.0, 15.14, 0.0], [0.0, 0.0, 28.58]], "at_a_height_of_0.45_ang": ["B 0.000 0.000 0.000", "Sb -1.938 -1.118 -0.795", "Sb -0.001 2.239 -0.792", "Sb 1.939 -1.120 -0.794", "Sb 0.002 0.003 2.392", "Al -2.125 -3.716 0.014", "Al -4.280 0.018 0.014", "Al 4.281 0.018 0.015", "Al 2.156 3.700 0.015", "Al 2.126 -3.717 0.015", "Al -2.156 3.700 0.015", "Al 0.001 2.467 -3.506", "Al -2.135 -1.232 -3.509", "Al 2.136 -1.232 -3.507", "Al -2.143 -1.236 3.505", "Al 2.146 -1.237 3.507", "Al 0.001 2.480 3.507", "Sb 0.001 0.001 -4.516"], "at_the_reference": ["B 0.000 0.000 0.000", "Sb 0.000 0.001 2.372", "Sb 1.941 1.124 -0.792", "Sb -0.001 -2.243 -0.791", "Sb -1.942 1.122 -0.792", "Al -2.147 -1.237 3.481", "Al 2.145 -1.237 3.481", "Al -0.001 2.479 3.480", "Al 0.000 -2.462 -3.495", "Al 2.132 1.231 -3.496", "Al -2.133 1.231 -3.497", "Al 4.283 -0.009 0.002", "Al 2.151 -3.704 0.002", "Al -2.153 -3.704 0.002", "Al -4.284 -0.009 0.001", "Al 2.132 3.717 0.002", "Al -2.134 3.716 0.002"]}, "run_times": ["r²SCAN relaxation of the perfect crystal, in VASP (2 atoms): 139 s on 16 vCPUs (AMD EPYC).", "r²SCAN relaxation of a fault, with single points of it and of the perfect crystal, in VASP (16 atoms): 606 s on 32 vCPUs (AMD EPYC).", "a search of a guest's sites and forms on the learned potential PET-MAD (192 atoms): 77 s on 16 vCPUs (AMD EPYC).", "r²SCAN runs of the wide cell without a guest, in VASP, 2 runs (192 atoms): 1,068 to 4,555 s each on 32 vCPUs (AMD EPYC, Intel Xeon).", "r²SCAN relaxation and single point of a guest at one site, in VASP, 5 runs (192 atoms): 3,606 to 4,730 s each on 32 vCPUs (AMD EPYC, Intel Xeon).", "HSE06 single points on r²SCAN's structures, in VASP, 4 runs (192 atoms): 2,220 to 3,698 s each on 32 vCPUs (AMD EPYC, Intel Xeon).", "PBEsol search for the perfect crystal's volume, in VASP (2 atoms): 26 s on 16 vCPUs (AMD EPYC).", "PBEsol single points on r²SCAN's structures, in VASP, 4 runs (192 atoms): 345 to 599 s each on 32 vCPUs (AMD EPYC, Intel Xeon)."]}